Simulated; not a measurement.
{"material": "Immm V₃B₄(112) on Cmc2₁ Ag₂GeS₃(100)", "family": "metals on semiconductors and insulators", "design": {"substrate": "Ag2GeS3", "film": "V3B4", "fit": 1}, "method": "One abrupt interface between two stoichiometric slabs in vacuum, at 0 K, with the film strained to the substrate. Indices are on the axes of each space group's standard setting. Each crystal was relaxed beforehand in r²SCAN+rVV10 in VASP. The learned potential PET-MAD ranked its faces and endings, and with D3 chose the arrangement, and but for magnetic metals and some other magnets set the film's thinning and inner displacements and each slab's far face, which DFT holds as they are. r²SCAN+rVV10 in our DFT code (PAW, 480 eV, dipole correction) relaxed up to 6 Å on each side of the interface, and the same atoms of each slab alone, for up to three pairs of endings. The values are those of the pair with the highest work of separation less the cost of its two cuts, which is the potential's less what the bare slabs gain in DFT. Band edges are those of the unstrained bulk crystals in HSE06, plus any spin–orbit shift from r²SCAN in VASP, lined up by the atoms' potentials in each slab's middle, and followed to the interface along any field there.", "check_against_measurements": {"summary": "The barriers were compared with published measurements on 249 pairs, whatever face was measured and with a pair's two barriers related by its measured gap, and were 0.45 eV off for electrons and 0.53 for holes (root mean square), with the largest misses on wide gaps. Their differences between two substrates under one metal beat predicting none, though for electrons only narrowly without the gaps of over 5 eV, but those between two metals on one substrate didn't: they were 0.44 eV off against 0.38, though 70% of those measured at 0.2 eV or more had the right sign. The works were compared with those of 62 pairs, mostly from liquid drops on ceramics or glass and then raised by 28% (the median by which the solid metals' calculated surface energies exceed their liquids' measured surface tensions), and were 0.76 J/m² too high on average, most of all on nitrides, SiC and diamond, and their differences were worse than predicting none (1.04 against 0.54 J/m²). The dipole is unchecked. Where two metals' barriers were calculated to differ by 0.65 eV or more, the measured difference was typically a third of that, so a ranking of metals is the calculation's, and may not hold in real contacts. The 25 electron barriers that were calculated at 0.6 eV or less, with 1.5 eV or more for holes, were 0.5 eV too low on average. About a fifth of the library was added after this comparison: most of its magnets, ordered alloys and semimetals, every crystal of over 24 atoms, and those with Pr, Nd or a noble gas. Eleven electron barriers with those metals, seven of them Cr's, were then 0.77 eV off, or 0.43 without Cr on BN, which was 2.2 eV too low. Three more were stopped unfinished.", "properties": {"electron barrier": {"bar": "missed, with an error in a change of substrate of 0.63 eV, against a bar of 0.40 and 1.31 for predicting no change", "least_change_taken_as_resolved": "0.65 eV"}, "hole barrier": {"bar": "missed, with an error in a change of substrate of 0.80 eV, against a bar of 0.40 and 1.71 for predicting no change", "least_change_taken_as_resolved": "0.8 eV"}}, "failed": {"a barrier's change between two metals on one substrate": "an error of 0.44 eV, against a bar of 0.40 and 0.38 for predicting no change", "work of separation": "an error in a change of 1.04 J/m², against a bar of 0.45 and 0.54 for predicting no change"}}, "known_limit": "Against measurements of liquid metals on crystals with a gap, this method's works of separation did worse than predicting no change. They are those of ideal, clean faces, and can be many times the measured ones, above all on diamond, SiC and nitrides.", "warnings": ["Nothing tests how far the two crystals would react in time, or whether this interface could be grown. Other faces, endings or oxygen contents can give very different values."], "caution": "Some of these results are doubtful; see the notes after them.", "substrate": {"formula": "Ag2GeS3", "space_group": "Cmc2_1", "lattice_lengths_A": [11.71, 6.995, 6.43], "face": "(100)", "cells_in_the_ending": 1, "outer_planes_before_relaxing": "Ag₂S₂, Ge₂S₂ at 1.8 Å", "on_the_relaxed_bare_face": "each element's outermost atom lies at a depth of 0.0 Å for S, 0.7 Å for Ag and 1.9 Å for Ge", "hse06_gap_eV": 1.62, "r2scan_rvv10_gap_without_spin_orbit_coupling_eV": 0.92, "spin_orbit_coupling_included": true, "bare_ionisation_energy_eV": 6.19, "bare_electron_affinity_eV": 4.57}, "film": {"formula": "V3B4", "space_group": "Immm", "lattice_lengths_A": [2.967, 3.022, 13.148], "face": "(112)", "cells_in_the_ending": 1, "outer_planes_before_relaxing": "VB₂, V₂B at 0.6 Å, B at 0.9 Å, VB₂ at 2.1 Å", "on_the_relaxed_bare_face": "each element's outermost atom lies at a depth of 0.0 Å for B and 0.3 Å for V", "note": "The lattice lengths are the unstrained crystal's, and the bare levels the strained film's.", "bare_work_function_eV": 4.81}, "fit": "3 cells of V₃B₄(112) on 2 of Ag₂GeS₃(100), with [11-1] along [010], in 90.0 Å² and 222 atoms; the film is strained by +1.5% and +1.0% in the plane and −0.2% along its normal", "values": {"electron_barrier_eV": 1.05, "hole_barrier_eV": 0.57, "work_of_separation_J_per_m2": 1.42, "shortest_distance_across_A": 1.82, "interface_dipole_eV": -0.8}, "standard_errors": {}, "definitions": {"electron_barrier_eV": "The substrate's conduction edge less the Fermi level.", "hole_barrier_eV": "The Fermi level less the substrate's valence edge.", "work_of_separation_J_per_m2": "The energy to part the interface into two relaxed slabs, with the film still strained.", "shortest_distance_across_A": "The shortest distance between an atom of the substrate and one of the film.", "interface_dipole_eV": "How far joining raises the film's levels against the substrate's, from where a common vacuum level puts them."}, "search": ["the learned potential PET-MAD, with D3's dispersion, relaxed 32 placings, and has a work of separation of 1.61 J/m² for this one", "Ag₂GeS₃ ends, before relaxing and in one cell of its face, in Ag₂S₂, Ge₂S₂ at 1.8 Å", "V₃B₄ ends, before relaxing and in one cell of its face, in VB₂, V₂B at 0.6 Å, B at 0.9 Å, VB₂ at 2.1 Å"], "other_endings": [], "bonding": "shortest distance across 1.82 Å (B–S, the film's atom first); contacts within 1.17 times their covalent radii and 0.7 Å of both atoms' shortest: B–S 2.2 per nm² at 1.82–1.85 Å, B–Ag 5.6 per nm² at 2.18–2.43 Å, V–S 6.7 per nm² at 2.33–2.67 Å, V–Ag 6.7 per nm² at 2.72–3.04 Å", "structure": {"cell_A": [[0.0, 6.995, 0.0], [-12.861, 0.0, 0.0], [0.0, 0.0, 48.0]], "symbols": "S S Ag Ag Ge Ge S S Ag Ag S S S S Ag Ag Ge Ge S S Ag Ag S S S S Ag Ag Ge Ge S S Ag Ag S S S S Ag Ag Ge Ge S S Ag Ag S S S S Ag Ag Ge Ge S S Ag Ag S S S S Ag Ag Ge Ge S S Ag Ag S S S S Ag Ag Ge Ge S S Ag Ag S S S S Ag Ag Ge Ge S S Ag Ag S S B B V V V B B B B V V V B B B B V V V B B B B V V V B B B B V V V B B B B V V V B B B B V V V B B B B V V V B B B B V V V B B B B V V V B B B B V V V B B B B V V V B B B B V V V B B B B V V V B B B B V V V B B B B V V V B B B B V V V B B B B V V V B B", "substrate_atoms": 96, "positions_from_the_learned_potential_A": [[-5.7, 2.04, 6.86], [-2.49, 4.96, 6.86], [-3.41, 2.77, 7.51], [-0.21, 4.23, 7.5], [-3.01, 5.89, 8.74], [-6.22, 1.11, 8.74], [-5.33, 6.01, 8.81], [-2.12, 0.99, 8.81], [-12.85, 4.48, 10.59], [-3.21, 2.52, 10.59], [-2.47, 4.89, 10.61], [-5.69, 2.11, 10.61], [-5.72, 5.64, 12.78], [-2.5, 1.36, 12.78], [-3.22, 5.96, 12.82], [-0.01, 1.04, 12.82], [-3.03, 2.38, 14.62], [-6.25, 4.62, 14.62], [-5.37, 2.51, 14.62], [-2.15, 4.49, 14.62], [-0.01, 1.04, 16.42], [-3.22, 5.96, 16.42], [-2.5, 1.36, 16.47], [-5.72, 5.64, 16.47], [-5.72, 2.14, 18.63], [-2.5, 4.86, 18.63], [-3.22, 2.46, 18.68], [-0.01, 4.53, 18.68], [-3.03, 5.87, 20.48], [-6.25, 1.12, 20.48], [-5.37, 6.01, 20.48], [-2.15, 0.99, 20.48], [-0.01, 4.53, 22.28], [-3.22, 2.46, 22.28], [-2.5, 4.86, 22.32], [-5.72, 2.14, 22.32], [-5.54, 5.55, 24.44], [-2.49, 1.47, 24.57], [-3.03, 6.03, 24.59], [-12.85, 1.07, 24.58], [-2.99, 2.47, 26.44], [-6.34, 4.51, 26.16], [-5.37, 2.44, 26.35], [-2.15, 4.55, 26.48], [-12.58, 2.49, 28.5], [-3.22, 5.6, 28.41], [-2.32, 1.27, 28.2], [-5.75, 5.74, 27.96], [-12.13, 2.04, 6.86], [-8.92, 4.96, 6.86], [-9.84, 2.77, 7.51], [-6.64, 4.23, 7.5], [-9.44, 5.89, 8.74], [-12.65, 1.11, 8.74], [-11.76, 6.01, 8.81], [-8.55, 0.99, 8.81], [-6.42, 4.48, 10.59], [-9.64, 2.52, 10.59], [-8.9, 4.89, 10.61], [-12.12, 2.11, 10.61], [-12.15, 5.64, 12.78], [-8.93, 1.36, 12.78], [-9.65, 5.96, 12.82], [-6.44, 1.04, 12.82], [-9.46, 2.38, 14.62], [-12.68, 4.62, 14.62], [-11.8, 2.51, 14.62], [-8.59, 4.49, 14.62], [-6.44, 1.04, 16.42], [-9.65, 5.96, 16.42], [-8.93, 1.36, 16.47], [-12.15, 5.64, 16.47], [-12.15, 2.14, 18.63], [-8.93, 4.86, 18.63], [-9.65, 2.46, 18.68], [-6.44, 4.53, 18.68], [-9.46, 5.87, 20.48], [-12.68, 1.12, 20.48], [-11.8, 6.01, 20.48], [-8.59, 0.99, 20.48], [-6.44, 4.53, 22.28], [-9.65, 2.46, 22.28], [-8.93, 4.86, 22.32], [-12.15, 2.14, 22.32], [-12.22, 5.68, 24.44], [-8.88, 1.4, 24.43], [-9.76, 6.09, 24.46], [-6.46, 0.87, 24.5], [-9.44, 2.09, 26.49], [-12.43, 4.94, 26.54], [-11.74, 2.67, 26.18], [-8.6, 4.46, 26.18], [-5.41, 1.23, 28.56], [-8.41, 5.57, 28.43], [-7.99, 2.77, 29.14], [-11.29, 0.01, 28.91], [-7.82, 6.97, 41.14], [-11.07, 4.02, 40.97], [-9.92, 0.55, 40.89], [-8.85, 4.88, 40.62], [-7.8, 2.14, 40.46], [-11.02, 5.68, 40.68], [-9.95, 2.84, 40.44], [-10.01, 6.22, 39.19], [-8.93, 3.36, 39.02], [-7.86, 6.89, 38.96], [-11.07, 4.18, 38.71], [-10.01, 1.47, 38.52], [-8.94, 5.01, 38.47], [-7.88, 2.13, 38.29], [-7.9, 5.58, 37.18], [-11.12, 2.69, 37.0], [-10.05, 6.23, 36.98], [-8.98, 3.52, 36.73], [-7.92, 0.81, 36.5], [-11.14, 4.35, 36.48], [-10.07, 1.46, 36.29], [-10.09, 4.92, 35.19], [-9.02, 2.03, 35.0], [-7.95, 5.57, 34.98], [-11.17, 2.86, 34.75], [-10.11, 0.15, 34.51], [-9.03, 3.69, 34.48], [-7.97, 0.81, 34.3], [-8.0, 4.25, 33.17], [-11.22, 1.38, 33.01], [-10.14, 4.91, 32.98], [-9.08, 2.21, 32.75], [-8.01, 6.49, 32.53], [-11.22, 3.03, 32.48], [-10.15, 0.16, 32.32], [-10.22, 3.58, 31.11], [-9.13, 0.72, 30.98], [-8.05, 4.26, 30.98], [-6.99, 1.53, 30.86], [-10.22, 5.85, 30.6], [-9.23, 2.34, 30.41], [-8.09, 6.48, 30.38], [-12.11, 6.97, 41.14], [-2.5, 4.02, 40.97], [-1.35, 0.55, 40.89], [-0.28, 4.88, 40.62], [-12.09, 2.14, 40.46], [-2.45, 5.68, 40.68], [-1.38, 2.84, 40.44], [-1.44, 6.22, 39.19], [-0.36, 3.36, 39.02], [-12.14, 6.89, 38.96], [-2.5, 4.18, 38.71], [-1.44, 1.47, 38.52], [-0.37, 5.01, 38.47], [-12.16, 2.13, 38.29], [-12.19, 5.58, 37.18], [-2.55, 2.69, 37.0], [-1.47, 6.23, 36.98], [-0.41, 3.52, 36.73], [-12.21, 0.81, 36.5], [-2.56, 4.35, 36.48], [-1.5, 1.46, 36.29], [-1.51, 4.92, 35.19], [-0.45, 2.03, 35.0], [-12.23, 5.57, 34.98], [-2.6, 2.86, 34.74], [-1.53, 0.15, 34.5], [-0.46, 3.69, 34.48], [-12.26, 0.8, 34.3], [-12.28, 4.25, 33.19], [-2.65, 1.37, 32.99], [-1.57, 4.91, 32.96], [-0.5, 2.19, 32.76], [-12.29, 6.49, 32.49], [-2.66, 3.02, 32.45], [-1.58, 0.16, 32.29], [-1.63, 3.56, 31.07], [-0.59, 0.7, 30.92], [-12.36, 4.23, 31.03], [-11.28, 1.5, 30.84], [-1.65, 5.81, 30.62], [-0.53, 2.36, 30.52], [-12.42, 6.39, 30.27], [-3.54, 6.97, 41.14], [-6.79, 4.02, 40.97], [-5.64, 0.55, 40.89], [-4.56, 4.88, 40.62], [-3.51, 2.14, 40.46], [-6.73, 5.68, 40.68], [-5.67, 2.84, 40.44], [-5.72, 6.22, 39.19], [-4.65, 3.36, 39.02], [-3.57, 6.89, 38.96], [-6.79, 4.18, 38.71], [-5.73, 1.47, 38.52], [-4.65, 5.01, 38.47], [-3.59, 2.13, 38.29], [-3.61, 5.58, 37.18], [-6.83, 2.69, 37.0], [-5.76, 6.23, 36.98], [-4.7, 3.52, 36.73], [-3.64, 0.81, 36.5], [-6.85, 4.35, 36.48], [-5.78, 1.46, 36.29], [-5.8, 4.92, 35.19], [-4.73, 2.03, 35.0], [-3.66, 5.57, 34.98], [-6.89, 2.86, 34.74], [-5.82, 0.15, 34.5], [-4.75, 3.69, 34.47], [-3.68, 0.8, 34.3], [-3.71, 4.25, 33.18], [-6.92, 1.37, 33.01], [-5.86, 4.91, 32.95], [-4.79, 2.18, 32.75], [-3.73, 6.48, 32.51], [-6.94, 3.03, 32.45], [-5.86, 0.14, 32.27], [-5.87, 3.59, 31.12], [-4.84, 0.71, 30.86], [-3.77, 4.25, 31.02], [-2.72, 1.53, 30.75], [-5.96, 5.84, 30.42], [-4.81, 2.4, 30.49], [-3.74, 6.41, 30.39]], "relaxed_positions_A": [[-5.7, 2.04, 6.86], [-2.49, 4.96, 6.86], [-3.41, 2.77, 7.51], [-0.21, 4.23, 7.5], [-3.01, 5.89, 8.74], [-6.22, 1.11, 8.74], [-5.33, 6.01, 8.81], [-2.12, 0.99, 8.81], [-12.85, 4.48, 10.59], [-3.21, 2.52, 10.59], [-2.47, 4.89, 10.61], [-5.69, 2.11, 10.61], [-5.72, 5.64, 12.78], [-2.5, 1.36, 12.78], [-3.22, 5.96, 12.82], [-0.01, 1.04, 12.82], [-3.03, 2.38, 14.62], [-6.25, 4.62, 14.62], [-5.37, 2.51, 14.62], [-2.15, 4.49, 14.62], [-0.01, 1.04, 16.42], [-3.22, 5.96, 16.42], [-2.5, 1.36, 16.47], [-5.72, 5.64, 16.47], [-5.72, 2.14, 18.63], [-2.5, 4.86, 18.63], [-3.22, 2.46, 18.68], [-0.01, 4.53, 18.68], [-3.03, 5.87, 20.48], [-6.25, 1.12, 20.48], [-5.37, 6.01, 20.48], [-2.15, 0.99, 20.48], [-0.01, 4.53, 22.28], [-3.22, 2.46, 22.28], [-2.5, 4.86, 22.32], [-5.72, 2.14, 22.32], [-5.55, 5.57, 24.44], [-2.46, 1.47, 24.56], [-3.01, 6.02, 24.57], [-12.8, 1.1, 24.61], [-2.97, 2.46, 26.42], [-6.35, 4.52, 26.13], [-5.37, 2.44, 26.37], [-2.18, 4.56, 26.48], [-12.57, 2.6, 28.51], [-3.26, 5.51, 28.44], [-2.31, 1.25, 28.17], [-5.76, 5.74, 27.94], [-12.13, 2.04, 6.86], [-8.92, 4.96, 6.86], [-9.84, 2.77, 7.51], [-6.64, 4.23, 7.5], [-9.44, 5.89, 8.74], [-12.65, 1.11, 8.74], [-11.76, 6.01, 8.81], [-8.55, 0.99, 8.81], [-6.42, 4.48, 10.59], [-9.64, 2.52, 10.59], [-8.9, 4.89, 10.61], [-12.12, 2.11, 10.61], [-12.15, 5.64, 12.78], [-8.93, 1.36, 12.78], [-9.65, 5.96, 12.82], [-6.44, 1.04, 12.82], [-9.46, 2.38, 14.62], [-12.68, 4.62, 14.62], [-11.8, 2.51, 14.62], [-8.59, 4.49, 14.62], [-6.44, 1.04, 16.42], [-9.65, 5.96, 16.42], [-8.93, 1.36, 16.47], [-12.15, 5.64, 16.47], [-12.15, 2.14, 18.63], [-8.93, 4.86, 18.63], [-9.65, 2.46, 18.68], [-6.44, 4.53, 18.68], [-9.46, 5.87, 20.48], [-12.68, 1.12, 20.48], [-11.8, 6.01, 20.48], [-8.59, 0.99, 20.48], [-6.44, 4.53, 22.28], [-9.65, 2.46, 22.28], [-8.93, 4.86, 22.32], [-12.15, 2.14, 22.32], [-12.26, 5.68, 24.45], [-8.88, 1.38, 24.43], [-9.8, 6.06, 24.45], [-6.44, 0.92, 24.48], [-9.4, 2.1, 26.48], [-12.41, 4.98, 26.57], [-11.71, 2.69, 26.21], [-8.61, 4.48, 26.17], [-5.43, 1.23, 28.57], [-8.45, 5.54, 28.45], [-8.0, 2.76, 29.14], [-11.31, 0.02, 28.9], [-7.84, 6.96, 41.17], [-11.09, 4.01, 41.0], [-9.94, 0.55, 40.92], [-8.87, 4.87, 40.65], [-7.82, 2.13, 40.49], [-11.04, 5.68, 40.71], [-9.97, 2.83, 40.46], [-10.03, 6.22, 39.22], [-8.96, 3.35, 39.05], [-7.88, 6.89, 38.99], [-11.09, 4.18, 38.74], [-10.03, 1.47, 38.55], [-8.96, 5.01, 38.5], [-7.9, 2.13, 38.32], [-7.92, 5.57, 37.21], [-11.14, 2.69, 37.03], [-10.07, 6.23, 37.0], [-9.01, 3.52, 36.76], [-7.94, 0.81, 36.52], [-11.16, 4.35, 36.51], [-10.09, 1.46, 36.32], [-10.11, 4.92, 35.22], [-9.04, 2.03, 35.03], [-7.97, 5.56, 35.01], [-11.19, 2.85, 34.76], [-10.12, 0.15, 34.53], [-9.05, 3.68, 34.5], [-7.98, 0.81, 34.32], [-8.0, 4.25, 33.2], [-11.23, 1.37, 33.02], [-10.15, 4.91, 33.0], [-9.09, 2.21, 32.76], [-8.01, 6.48, 32.55], [-11.22, 3.03, 32.48], [-10.16, 0.16, 32.32], [-10.23, 3.59, 31.1], [-9.13, 0.71, 30.98], [-8.05, 4.27, 30.99], [-7.01, 1.5, 30.87], [-10.22, 5.84, 30.59], [-9.23, 2.34, 30.41], [-8.07, 6.48, 30.39], [-12.13, 6.96, 41.17], [-2.52, 4.01, 41.0], [-1.37, 0.55, 40.92], [-0.3, 4.87, 40.65], [-12.11, 2.13, 40.49], [-2.47, 5.68, 40.71], [-1.4, 2.83, 40.46], [-1.46, 6.22, 39.22], [-0.38, 3.35, 39.05], [-12.16, 6.89, 38.99], [-2.52, 4.18, 38.74], [-1.46, 1.47, 38.55], [-0.39, 5.01, 38.5], [-12.18, 2.13, 38.32], [-12.21, 5.57, 37.21], [-2.57, 2.69, 37.03], [-1.5, 6.23, 37.0], [-0.43, 3.52, 36.76], [-12.23, 0.81, 36.52], [-2.58, 4.35, 36.51], [-1.52, 1.46, 36.32], [-1.53, 4.92, 35.22], [-0.47, 2.03, 35.03], [-12.25, 5.56, 35.01], [-2.62, 2.85, 34.76], [-1.54, 0.15, 34.52], [-0.48, 3.69, 34.5], [-12.27, 0.8, 34.32], [-12.29, 4.25, 33.21], [-2.66, 1.37, 33.01], [-1.58, 4.9, 32.99], [-0.52, 2.2, 32.78], [-12.3, 6.49, 32.5], [-2.66, 3.02, 32.46], [-1.58, 0.16, 32.31], [-1.64, 3.56, 31.07], [-0.59, 0.7, 30.91], [-12.36, 4.23, 31.05], [-11.29, 1.49, 30.83], [-1.65, 5.81, 30.61], [-0.55, 2.36, 30.51], [-12.41, 6.39, 30.26], [-3.56, 6.96, 41.17], [-6.81, 4.01, 41.0], [-5.66, 0.55, 40.92], [-4.58, 4.87, 40.65], [-3.53, 2.13, 40.49], [-6.75, 5.68, 40.71], [-5.69, 2.83, 40.46], [-5.74, 6.22, 39.22], [-4.67, 3.35, 39.05], [-3.59, 6.89, 38.99], [-6.81, 4.18, 38.74], [-5.75, 1.47, 38.55], [-4.67, 5.01, 38.5], [-3.61, 2.13, 38.32], [-3.64, 5.57, 37.21], [-6.85, 2.69, 37.03], [-5.78, 6.23, 37.0], [-4.72, 3.52, 36.76], [-3.66, 0.81, 36.52], [-6.87, 4.35, 36.51], [-5.81, 1.46, 36.32], [-5.82, 4.92, 35.22], [-4.75, 2.03, 35.03], [-3.68, 5.56, 35.01], [-6.9, 2.86, 34.76], [-5.83, 0.15, 34.52], [-4.77, 3.69, 34.5], [-3.69, 0.8, 34.32], [-3.71, 4.24, 33.21], [-6.93, 1.37, 33.02], [-5.87, 4.9, 32.99], [-4.8, 2.18, 32.76], [-3.74, 6.47, 32.52], [-6.95, 3.02, 32.45], [-5.86, 0.13, 32.28], [-5.88, 3.6, 31.12], [-4.84, 0.71, 30.86], [-3.78, 4.26, 31.05], [-2.71, 1.51, 30.79], [-5.96, 5.84, 30.38], [-4.82, 2.4, 30.51], [-3.72, 6.43, 30.4]], "largest_force_eV_per_A": 0.024}, "notes_on_the_results": {"warnings": ["The joined cell has rearranged, moving an atom of S in Ag₂GeS₃ by 1.9 Å, and another search could end elsewhere.", "The crystals have begun to react or mix, and the values include that. These atoms have lost at least half of their shortest bonds to their own crystal, and are bonded to the other: 2 S of Ag₂GeS₃ (from Ge to B)."]}, "run_times": ["structure search with the learned potential PET-MAD and D3 (222 atoms): 391 s on 16 vCPUs (Intel Xeon).", "r²SCAN+rVV10 potentials and edges of a bulk crystal in our DFT code (12 atoms): 7 s on 16 vCPUs (AMD EPYC).", "HSE06 band edges of a bulk crystal in our DFT code (12 atoms): 14 s on 16 vCPUs (AMD EPYC).", "r²SCAN+rVV10 relaxation of a slab in our DFT code, 3 runs (96 to 222 atoms): 73 to 441 s each on 16 vCPUs (AMD EPYC).", "r²SCAN+rVV10 single point of a slab in our DFT code (222 atoms): 734 s on 60 vCPUs (Intel Xeon).", "r²SCAN+rVV10 single point of a slab in our DFT code, 2 runs (96 to 126 atoms): 121 to 158 s each on 16 vCPUs (AMD EPYC, Intel Xeon)."]}